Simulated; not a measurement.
{"material": "Fm-3m LuS(100) on P6/mmm Li₃N(10-10)", "family": "metals on semiconductors and insulators", "design": {"substrate": "Li3N", "film": "LuS", "fit": 1}, "method": "One abrupt interface between two stoichiometric slabs in vacuum, at 0 K, with the film strained to the substrate. Indices are on the axes of each space group's standard setting. Each crystal was relaxed beforehand in r²SCAN+rVV10 in VASP. The learned potential PET-MAD ranked its faces and endings, and with D3 chose the arrangement, and but for magnetic metals and some other magnets set the film's thinning and inner displacements and each slab's far face, which DFT holds as they are. r²SCAN+rVV10 in our DFT code (PAW, 480 eV, dipole correction) relaxed up to 6 Å on each side of the interface, and the same atoms of each slab alone, for up to three pairs of endings. The values are those of the pair with the highest work of separation less the cost of its two cuts, which is the potential's less what the bare slabs gain in DFT. Band edges are those of the unstrained bulk crystals in HSE06, plus any spin–orbit shift from r²SCAN in VASP, lined up by the atoms' potentials in each slab's middle, and followed to the interface along any field there.", "check_against_measurements": {"summary": "The barriers were compared with published measurements on 249 pairs, whatever face was measured and with a pair's two barriers related by its measured gap, and were 0.45 eV off for electrons and 0.53 for holes (root mean square), with the largest misses on wide gaps. Their differences between two substrates under one metal beat predicting none, though for electrons only narrowly without the gaps of over 5 eV, but those between two metals on one substrate didn't: they were 0.44 eV off against 0.38, though 70% of those measured at 0.2 eV or more had the right sign. The works were compared with those of 62 pairs, mostly from liquid drops on ceramics or glass and then raised by 28% (the median by which the solid metals' calculated surface energies exceed their liquids' measured surface tensions), and were 0.76 J/m² too high on average, most of all on nitrides, SiC and diamond, and their differences were worse than predicting none (1.04 against 0.54 J/m²). The dipole is unchecked. Where two metals' barriers were calculated to differ by 0.65 eV or more, the measured difference was typically a third of that, so a ranking of metals is the calculation's, and may not hold in real contacts. The 25 electron barriers that were calculated at 0.6 eV or less, with 1.5 eV or more for holes, were 0.5 eV too low on average. About a fifth of the library was added after this comparison: most of its magnets, ordered alloys and semimetals, every crystal of over 24 atoms, and those with Pr, Nd or a noble gas. Eleven electron barriers with those metals, seven of them Cr's, were then 0.77 eV off, or 0.43 without Cr on BN, which was 2.2 eV too low. Three more were stopped unfinished.", "properties": {"electron barrier": {"bar": "missed, with an error in a change of substrate of 0.63 eV, against a bar of 0.40 and 1.31 for predicting no change", "least_change_taken_as_resolved": "0.65 eV"}, "hole barrier": {"bar": "missed, with an error in a change of substrate of 0.80 eV, against a bar of 0.40 and 1.71 for predicting no change", "least_change_taken_as_resolved": "0.8 eV"}}, "failed": {"a barrier's change between two metals on one substrate": "an error of 0.44 eV, against a bar of 0.40 and 0.38 for predicting no change", "work of separation": "an error in a change of 1.04 J/m², against a bar of 0.45 and 0.54 for predicting no change"}}, "known_limit": "Against measurements of liquid metals on crystals with a gap, this method's works of separation did worse than predicting no change. They are those of ideal, clean faces, and can be many times the measured ones, above all on diamond, SiC and nitrides. Where our DFT code holds a lanthanide's 4f shell in the core, it uses pslibrary's PAW files with an added f projector. That projector was set by agreement with VASP, so a repeat in VASP isn't wholly independent.", "warnings": ["The 4f electrons of Lu are held in the core, as for a trivalent atom, by pslibrary's PAW files with an added f projector that was set by agreement with VASP.", "Nothing tests how far the two crystals would react in time, or whether this interface could be grown. Other faces, endings or oxygen contents can give very different values."], "caution": "Some of these results are doubtful; see the notes after them.", "substrate": {"formula": "Li3N", "space_group": "P6/mmm", "lattice_lengths_A": [3.611, 3.611, 3.853], "face": "(10-10)", "cells_in_the_ending": 1, "outer_planes_before_relaxing": "Li, LiN at 1.0 Å, Li at 2.1 Å", "on_the_relaxed_bare_face": "each element's outermost atom lies at a depth of 0.0 Å for Li and 1.1 Å for N", "hse06_gap_eV": 2.01, "r2scan_rvv10_gap_without_spin_orbit_coupling_eV": 1.44, "spin_orbit_coupling_included": false, "bare_ionisation_energy_eV": 3.31, "bare_electron_affinity_eV": 1.3}, "film": {"formula": "LuS", "space_group": "Fm-3m", "lattice_lengths_A": [5.339, 5.339, 5.339], "face": "(100)", "cells_in_the_ending": 1, "outer_planes_before_relaxing": "LuS, LuS at 2.7 Å", "on_the_relaxed_bare_face": "each element's outermost atom lies at a depth of 0.0 Å for S and 0.4 Å for Lu", "note": "The lattice lengths are the unstrained crystal's, and the bare levels the strained film's.", "bare_work_function_eV": 2.52}, "fit": "1 cell of LuS(100) on 1 of Li₃N(10-10), with [01-1] along [1-210], in 13.9 Å² and 42 atoms; the film is strained by +2.1% and −4.4% in the plane and +0.4% along its normal", "values": {"electron_barrier_eV": -0.19, "hole_barrier_eV": 2.2, "work_of_separation_J_per_m2": 1.26, "shortest_distance_across_A": 2.38, "interface_dipole_eV": 1.42}, "standard_errors": {"electron_barrier_eV": 0.2, "hole_barrier_eV": 0.2, "interface_dipole_eV": 0.2}, "definitions": {"electron_barrier_eV": "The substrate's conduction edge less the Fermi level.", "hole_barrier_eV": "The Fermi level less the substrate's valence edge.", "work_of_separation_J_per_m2": "The energy to part the interface into two relaxed slabs, with the film still strained.", "shortest_distance_across_A": "The shortest distance between an atom of the substrate and one of the film.", "interface_dipole_eV": "How far joining raises the film's levels against the substrate's, from where a common vacuum level puts them.", "standard_errors": "Rough allowances for tied endings, a field in a slab, charge in r²SCAN's bands or a semimetal's gap on the k-mesh. They aren't statistical, and leave out the method's own error."}, "search": ["the learned potential PET-MAD, with D3's dispersion, relaxed 32 placings, and has a work of separation of 1.60 J/m² for this one", "Li₃N ends, before relaxing and in one cell of its face, in Li, LiN at 1.0 Å, Li at 2.1 Å", "LuS ends, before relaxing and in one cell of its face, in LuS, LuS at 2.7 Å"], "other_endings": [], "bonding": "shortest distance across 2.38 Å (S–Li, the film's atom first); contacts within 1.17 times their covalent radii and 0.7 Å of both atoms' shortest: S–Li 7.2 per nm² at 2.38 Å, Lu–N 7.2 per nm² at 2.51 Å, Lu–Li 28.8 per nm² at 2.73–3.01 Å", "structure": {"cell_A": [[3.611, 0.0, 0.0], [0.0, 3.853, 0.0], [0.0, 0.0, 50.4]], "symbols": "Li Li N Li Li Li N Li Li Li N Li Li Li N Li Li Li N Li Li Li N Li Li Li N Li Li Li N Li Lu S Lu S Lu S Lu S Lu S", "substrate_atoms": 32, "positions_from_the_learned_potential_A": [[0.0, 1.92, 7.11], [1.81, 3.85, 8.11], [1.8, 1.92, 8.16], [3.61, 1.92, 9.2], [1.8, 1.93, 10.22], [0.0, 0.0, 11.26], [3.61, 1.93, 11.26], [1.81, 1.93, 12.28], [0.0, 1.93, 13.33], [1.81, 0.0, 14.37], [1.81, 1.93, 14.37], [3.61, 1.93, 15.41], [1.81, 1.93, 16.45], [0.0, 0.0, 17.5], [0.0, 1.93, 17.5], [1.81, 1.93, 18.54], [0.0, 1.93, 19.58], [1.81, 0.0, 20.62], [1.81, 1.93, 20.62], [3.61, 1.93, 21.67], [1.81, 1.93, 22.71], [0.0, 0.0, 23.75], [0.0, 1.93, 23.75], [1.81, 1.93, 24.79], [0.0, 1.93, 25.83], [1.8, 0.06, 26.62], [1.81, 2.01, 26.85], [3.6, 2.43, 27.93], [1.79, 1.4, 28.66], [0.01, 0.19, 30.11], [0.01, 2.08, 30.02], [1.82, 2.57, 30.36], [0.02, 1.96, 42.96], [1.82, 0.04, 43.29], [1.82, 0.04, 40.46], [0.01, 1.97, 40.39], [0.01, 1.96, 37.75], [1.82, 0.04, 37.75], [1.82, 0.04, 35.09], [0.01, 1.97, 35.07], [0.01, 1.98, 32.37], [1.82, 0.05, 32.34]], "relaxed_positions_A": [[0.0, 1.92, 7.11], [1.81, 3.85, 8.11], [1.8, 1.92, 8.16], [3.61, 1.92, 9.2], [1.8, 1.93, 10.22], [0.0, 0.0, 11.26], [3.61, 1.93, 11.26], [1.81, 1.93, 12.28], [0.0, 1.93, 13.33], [1.81, 0.0, 14.37], [1.81, 1.93, 14.37], [3.61, 1.93, 15.41], [1.81, 1.93, 16.45], [0.0, 0.0, 17.5], [0.0, 1.93, 17.5], [1.81, 1.93, 18.54], [0.0, 1.93, 19.58], [1.81, 0.0, 20.62], [1.81, 1.93, 20.62], [3.61, 1.93, 21.67], [1.81, 1.93, 22.71], [0.0, 0.0, 23.75], [0.0, 1.93, 23.75], [1.81, 1.93, 24.79], [0.0, 1.93, 25.83], [1.81, 0.05, 26.66], [1.81, 2.0, 26.82], [3.61, 2.42, 27.99], [1.8, 1.42, 28.71], [0.01, 0.18, 30.26], [0.01, 2.06, 29.98], [1.81, 2.44, 30.48], [0.01, 1.98, 42.97], [1.82, 0.06, 43.3], [1.82, 0.06, 40.47], [0.01, 1.99, 40.4], [0.01, 1.98, 37.76], [1.82, 0.06, 37.76], [1.82, 0.06, 35.06], [0.01, 1.99, 35.14], [0.01, 2.01, 32.49], [1.81, 0.09, 32.32]], "largest_force_eV_per_A": 0.04}, "notes_on_the_results": {"warnings": ["The Fermi level has reached r²SCAN's own conduction band, whose carriers hold it back, so the barriers are less sure. The edges are read just behind the relaxed atoms.", "A negative barrier's size isn't reliable, since the edges were corrected after the charge had settled, and the k-mesh misses the band's extremum. It means that there is little or no barrier, and that the other is about the gap."]}, "run_times": ["structure search with the learned potential PET-MAD and D3 (42 atoms): 110 s on 16 vCPUs (Intel Xeon).", "r²SCAN+rVV10 potentials and edges of a bulk crystal in our DFT code (4 atoms): 4 s on 16 vCPUs (AMD EPYC).", "HSE06 band edges of a bulk crystal in our DFT code (4 atoms): 6 s on 16 vCPUs (AMD EPYC).", "r²SCAN+rVV10 relaxation of a slab in our DFT code, 2 runs (10 to 42 atoms): 42 to 471 s each on 16 vCPUs (Intel Xeon).", "r²SCAN+rVV10 single point of a slab in our DFT code, 2 runs (10 to 42 atoms): 23 to 398 s each on 16 vCPUs (Intel Xeon).", "r²SCAN+rVV10 relaxation of a slab in our DFT code (32 atoms): 19 s on 16 vCPUs (Intel Xeon).", "r²SCAN+rVV10 single point of a slab in our DFT code (32 atoms): 23 s on 16 vCPUs (Intel Xeon)."]}